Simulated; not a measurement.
{"property": "local vibrational modes of a defect", "host": "β-Ga₂O₃", "formula": "Ga2O3", "defect": "N on a site of O", "symbol": "N_O", "charge": "+1", "space_group_of_the_host": "C2/m", "series": ["Local modes of an atom on a site of O in β-Ga₂O₃", "Local modes of N_O in β-Ga₂O₃, by charge", "Local modes of N_O(+1) across hosts"], "method": "Every value is calculated by DFT, and not measured, in the plane-wave PAW program VASP 6.6.1, and is in the meta-GGA r²SCAN unless it's under another method's name. The cell has 80 sites, on the lattice of r²SCAN in our DFT code, with one mean-value k-point, a cutoff of 500 eV and the PAW files Ga_d_GW, N_GW_new and O_GW_new. Its charge has a uniform background, and its forces no correction for that. Each run began with a rough one in PBEsol, from neutral atoms, whose mismatch in charge can set off a BRMIX warning there. The form and spin that it starts from were the lowest at this charge in HSE06, in a search of many sites, shapes and spins in our DFT code, on an earlier build, in which this charge is stable for some Fermi levels. That leaves out states whose carrier spreads into the host's bands. Such a search misses a lower form in about 4% of cases. r²SCAN relaxed that start, and moved the light atom (N#1) by ±0.02 Å along three axes. The other force constants began as the perfect supercell's in r²SCAN, with guessed springs for new bonds. Those that a local mode needs were then calculated, by further moves along it, until at least 95% of it lay along calculated moves. That analysis is by our own code. To compare methods, the screened hybrid HSE06 and the GGAs PBEsol and RPBE were each set to relax the defect in that cell, and to move one light atom there along its stiffest axis. All keep that one lattice. Each method's own would change its values. There is no dispersion term, spin–orbit coupling, temperature or zero-point expansion of the lattice.", "lab_check": "For modes of heavier atoms, r²SCAN passed a check against 45 measured lines in semiconductors, with none in an oxide. It found no mode for one. Its harmonic values of the rest were 2.0% off on average and 9% at worst, and its changes between defects in one host were 8% off, with the right sign in 269 of the 270 that were over 3%. HSE06 was about 2% off, and PBEsol and RPBE 3 to 4% too low. Over both H and heavier atoms, 45 isotope shifts were 4.6% off. Most of the measured lines were read in abstracts, reviews and tables, and no mode in a gap of the host's bands was among them.", "known_error": "In 95 defects in oxides, nitrides and other crystals with wide gaps, a cell of about twice this size changed local modes by 0.5% on average and 2.6% at most, but for one that relaxed otherwise. A 2×2×2 k-mesh changed those of about 120 defects by 0.2% on average and 3% at most. Harder PAW files at 950 eV changed 115 defects' modes by 0.5% on average and 7% at most. Moving every atom changed three defects' by at most 0.2%. A mode near a band's edge can count as local in one cell and not in another, and one can be missed if it's weakly localised, above all in a gap, or if it lies mostly on a displaced neighbour. Under 1,000 cm⁻¹ HSE06's values, which come from its forces, are now and then rough. ", "definitions": "A local mode here lies outside the perfect crystal's phonon bands (over 1% above their top, or in a gap and 2.5% clear of them), and has at least 30% of its kinetic energy on the light atoms and their neighbours. The defect's other atoms may have modes of their own, which are given apart, and only where they were calculated and lie over 2% above the bands. The point group is that of the atoms within about 3 Å of the defect, to 0.05 Å. Modes that it makes degenerate are given as one, at their mean, since the cell's shape and its k-points can split them, and can lower the point group too. Wavenumbers are harmonic unless they're called anharmonic, and are for each element's commonest isotope. Whether a mode shows in infrared absorption or Raman scattering isn't calculated. A light atom's force constants and own wavenumbers are with every other atom held, along its three principal axes, and aren't lines of a spectrum. Its quartiles are those of the wavenumbers among which its kinetic energy along that axis is shared once all atoms move. Inside the host's bands these are rough, since they rest mostly on the perfect crystal's force constants, and are no sharp lines. A small v is a vacancy.", "structure_in_r²SCAN": {"shape": "One N lies 0.57 Å from a 3-fold site of O, with 1 O at 1.56 Å and 3 Ga at 1.96 to 2.04 Å.", "point_group": "Cs", "atoms_Å": {"N#1": "0.000 0.000 0.000", "O#2": "-0.338 -0.002 1.522", "Ga#3": "-0.938 -1.528 -0.791", "Ga#4": "-0.935 1.534 -0.789", "Ga#5": "2.032 0.004 -0.198"}, "largest_force_left_eV/Å": 0.004}, "electrons_in_r²SCAN": {"net_spin_μB": 0, "least_gap_within_one_spin_at_the_k_point_eV": 3.76, "energies_of_other_net_spins_above_it_unrelaxed_eV": {"2 μB": 3.74}}, "top_of_the_host's_phonon_bands_in_r²SCAN": "809 cm⁻¹, from the force constants of a perfect cell of 170 sites. Those lack the long-range field of the longest longitudinal optical waves, which may lie higher, or in a gap. Without that field a gap among the optical bands can also close, and a mode in it then isn't listed.", "local_modes": "In r²SCAN none was found about N#1, whose motion is shared among the host's own modes, or only weakly localised.", "light_atoms_in_r²SCAN": [{"atom": "N#1", "neighbours_Å": {"O#2": 1.559, "Ga#3": 1.96, "Ga#4": 1.962, "Ga#5": 2.042}, "principal_axes": [{"axis": "0.88 0.25 0.39", "force_constant_eV/Å²": 21.8, "own_wavenumber_cm⁻¹": 651, "quartiles_cm⁻¹": [620, 690, 700]}, {"axis": "-0.24 0.97 -0.10", "force_constant_eV/Å²": 21.5, "own_wavenumber_cm⁻¹": 646, "quartiles_cm⁻¹": [640, 680, 710]}, {"axis": "0.40 0.01 -0.92", "force_constant_eV/Å²": 17.2, "own_wavenumber_cm⁻¹": 578, "quartiles_cm⁻¹": [360, 650, 680]}]}], "own_wavenumber_of_N#1_along_its_stiffest_axis": {"by_method_cm⁻¹": {"r²SCAN": 651, "HSE06": 654, "PBEsol": 634, "RPBE": 643}, "methods'_range_as_%_of_their_mean": 3.1}, "bonds_by_method_Å": {"N#1–O#2": {"r²SCAN": 1.559, "HSE06": 1.515, "PBEsol": 1.53, "RPBE": 1.556}}, "host_crystal": {"primitive_cell_Å": ["0.0000 3.0398 0.0000", "-1.3888 0.0000 5.6410", "6.1283 -1.5199 0.0022"], "supercell_matrices": {"80 sites": [[-1, 1, -1], [2, 0, -1], [-3, -1, -1]]}}, "run_times": ["r²SCAN relaxation, force constants and local modes, in VASP, in the small cell (80 atoms): 1,997 s on 16 vCPUs (Intel Xeon).", "HSE06 relaxation and displacements, in VASP, in the small cell (80 atoms): 2,920 s on 32 vCPUs (AMD EPYC).", "PBEsol relaxation and displacements, in VASP, in the small cell (80 atoms): 446 s on 16 vCPUs (AMD EPYC).", "RPBE relaxation and displacements, in VASP, in the small cell (80 atoms): 503 s on 16 vCPUs (AMD EPYC).", "r²SCAN single point at another spin, in VASP, in the small cell (80 atoms): 330 s on 16 vCPUs (AMD EPYC)."]}